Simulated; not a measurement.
{"title": "A molecule breaks one of a surface atom's bonds (the etchant: H₂O; the proton's relay: none; the surface: amorphous Si₃N₄ with 4.3 F and 4.3 NH per nm²; the site: 2; the bond: to *N (a back bond); the atom's end groups: F₂; the atom's bonds to the solid: 2; the earlier steps: 1 × HF)", "sort": "a molecule breaks one of a surface atom's bonds", "series": [{"series": "A molecule breaks one of a surface atom's bonds (the proton's relay: none; the surface: amorphous Si₃N₄ with 4.3 F and 4.3 NH per nm²; the site: 2; the bond: to *N (a back bond); the atom's end groups: F₂; the atom's bonds to the solid: 2; the earlier steps: 1 × HF)", "what_changes": "the etchant", "here": "H₂O"}, {"series": "A molecule breaks one of a surface atom's bonds (the etchant: H₂O; the proton's relay: none; the atom's end groups: F₂; the atom's bonds to the solid: 2; the earlier steps: 1 × HF; the kind of bond: one to the solid)", "what_changes": "the surface and its site, and where an atom has unlike bonds the one that breaks", "here": "amorphous Si₃N₄ with 4.3 F and 4.3 NH per nm²; site 2; (*N)₂SiF₂; bond to *N (a back bond)"}, {"series": "A molecule breaks one of a surface atom's bonds (the etchant: H₂O; the proton's relay: none; the surface: amorphous Si₃N₄ with 4.3 F and 4.3 NH per nm²; the site: 2; the atom's end groups at first: F; the kind of bond: one to the solid; the earlier steps' gas: HF)", "what_changes": "the number of earlier steps on that atom, and where an atom has unlike bonds the one that breaks", "here": "1, (*N)₂SiF₂, bond to *N (a back bond)"}], "method": "The structures were to be converged with r²SCAN+rVV10 on a slab, in VASP 6.6.1, after any search for them with a learned potential.", "no_result": "The potential found no product of an earlier step that holds together. ", "run_times": ["search for the lowest product with the learned potential PET-MAD and D3(BJ), 2 runs (97 atoms): 354 to 442 s each on 16 vCPUs (AMD EPYC, Intel Xeon)."]}